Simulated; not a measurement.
{"film": "amorphous In–Zn oxide (In:Zn = 1:2)", "defect": "an oxygen vacancy", "series": "Oxygen vacancies in amorphous In–Zn oxide (In:Zn = 1:2), from site to site", "method": "Plane-wave PAW DFT in our DFT code, at the one k-point (¼, ¼, ¼) and at the film's own fixed lattice. r²SCAN found the structures, with the middle of a smooth cutoff at 330 eV in the searches and then at 540 eV. HSE06, DD-PBE0 and HISS are single points at those structures, at 510 eV. DD-PBE0 has 1/ε∞ = 0.249 of exact exchange, by the film's calculated ε∞, and HISS is a double range-separated hybrid. An even number of electrons was relaxed without spin, and then tested for a lower magnetic state in r²SCAN, but in the hybrids only at saddles with a narrow gap. \"HSE06, relaxed\" is no single point, but has each structure converged again in HSE06. At each charge DFT relaxed starting structures about the site, and for a full shell that stayed there a learned potential proposed more. The lowest form at the site was taken, which needn't be the lowest in the cell. Where hops were searched, it then settled, step by step, into any lower minimum that it reaches with its electrons kept, either over less than 0.2 eV or, if that minimum is no hop away, by a way no higher than its lowest hop. Values are for the settled form unless they say otherwise. A vacancy lies at that O site of the perfect film which is left over when all O are matched to those by the least movement, so it can move while trapped electrons stay on some of the same metals. An ionised one often settles at another site, and its main level then includes that move. Annealing, which wasn't done, would let an ionised one find lower sites and the glass close up further about it, and so raise its levels. A hop moves an O or H by over 1.5 Å to another site, or changes what an H is bonded to. It keeps any trapped electrons at every minimum and saddle on its way, and in r²SCAN has a barrier back of at least 0.15 eV. Its barrier is r²SCAN's highest saddle over the start, with no zero-point energy or correction for images. Where it has several, those within 0.1 eV of that one were tested too, and some lower ones, as where its prefactor is large. Its rate adds the waiting time over any of them that lengthens the wait by a quarter or more in some method. An untested one may still be the slowest. A rate is along that one way, and counts no time in any minimum but the start. A hop's end may fall further. A single hop may be undone, so these aren't the activation energies of diffusion. Climbing-image nudged elastic bands (NEBs) ran towards the likeliest neighbouring minima. A saddle was sought at each hump, and any that converged was relaxed down both sides, until saddles, or NEBs with no hump, joined the two ends, or a few rounds had run. The lowest hops found are given, with each sort of end in turn. Rates are from harmonic transition-state theory with quantum modes and no thermal expansion, times Skodje and Truhlar's tunnelling factor for a parabolic barrier. A prefactor is one saddle's rate divided by exp(−barrier/kT), so it includes the zero-point energy, which the barrier leaves out. Every method's rate has r²SCAN's prefactor, in which any other mode within 15 cm⁻¹ of zero counts as 15. The modes are the whole cell's, at the lower cutoff. Structures and charges are r²SCAN's. In, Ga and Zn count as bonded to O within 2.65, 2.35 and 2.5 Å, and to H within 2.45, 2.2 and 2.25. A bond to O is broken or made if it passes that by 0.15 Å on both sides. Coordinates are in Å from the O, the vacant site, the H or the middle of two H.", "film's_making": "The film is modelled by 7 cubic, periodic and stoichiometric cells of 156 atoms, with no surface and no hydrogen of their own. A learned potential cooled each from a melt, at 10 K/ps from 1,900 to 700 K, at no pressure. 1 more of this film's cells was dropped for beginning to crystallise. r²SCAN relaxed the cells to zero pressure, though a cube keeps a shear stress of about 1 GPa, and aged them: it put a vacancy (neutral, and +2) or a proton at each O, or a hydride beside each metal atom, relaxed, undid that and relaxed again, and kept any form that was over 0.04 eV lower with no O–O or metal–metal bond. A wider search can still find lower ones. A sputtered or ALD film isn't made so, and its structure may differ.", "known_errors": "At 34 sites r²SCAN's search was repeated with twice the effort and another seed. Of their 50 lowest barriers, 37 stayed within 0.05 eV. The rest moved by a median of 24%, and three several-fold, mostly as the defect began in another form. At the full cutoff and with opposite finite differences, 12 hops' r²SCAN prefactors moved by 0.08 of a decade (root mean square; 20%), but the harmonic approximation itself wasn't tested. Converged again in cells eight times as large, in r²SCAN at the lower cutoff, 61 barriers moved by 0.10 eV (root mean square; 12% of their mean), and most where the defect rearranges the film widely. Nine more had saddles whose filled level lay over r²SCAN's conduction edge or within 0.3 eV of it, and at least four of those ionised. Even with their electrons kept at the defect, the nine fell by 25% on average (17% in HSE06 at those structures), and two by over 75%. At the same structures, 31 r²SCAN barriers differed in VASP by 0.05 eV (root mean square; 6%). Against the RPA at the same structures, 36 barriers of defects with H were on average 12% lower in r²SCAN, and 7 to 8% in HSE06 and DD-PBE0, while HISS's scattered by 12%. For 24 of bare vacancies, the root mean square difference was 5% in HSE06 and DD-PBE0, 10% in r²SCAN and 14% in HISS. ", "lab_check": "We found no measured barrier or rate that is known to be this defect's, so these values are unchecked. Models of films' anneals and transistors' drift that were built on like calculations have missed their tests against measurements.", "cell": {"atoms": "In24 Zn48 O84", "side_Å": 12.61, "film's_density_g/cm³": 6.17}, "site": "cell 6, site 117 (In2Zn2), an O that was chosen at random, apart from its cell's others", "charges": [{"charge": "+2", "start": {"vacant_O_site_in_the_perfect_film,_which_isn't_the_chosen_one": {"its_metals_(and_how_many_O_each_has)": "Zn at 1.90 Å (4 O), Zn at 1.98 Å (4 O), In at 2.24 Å (6 O), In at 2.31 Å (5 O)", "Bader_charge_e": -1.27, "electron's_potential_energy_over_the_mean_at_O_eV": 0.17}}, "search": "20 relaxations at neighbouring places, 74 NEBs and 79 saddles", "hops": [{"hop": "the vacancy moves", "saddles_on_the_way": 5, "at_the_highest": "a rearrangement on the way", "film's_change": {"furthest_move": "O by 2.57 Å", "move_over_0.5_Å": "4 O and 2 Zn", "bonds_broken": "2 In–O and 4 Zn–O", "bonds_made": "3 In–O and 2 Zn–O"}, "saddle": {"its_unstable_mode_moves_most": "O", "moving_O's_metals": "Zn at 1.87 Å (4 O), In at 2.11 Å (5 O), In at 2.19 Å (5 O)", "atoms_within_3.5_Å_of_the_moving_O_xyz": "O 0.00 0.00 0.00; Zn -1.64 0.67 -0.61; In 0.36 -0.93 1.86; In 2.04 0.49 -0.61; O 2.23 -1.12 0.73; Zn -0.60 -2.14 -1.73; O -1.18 2.56 -0.99; O -2.85 0.29 0.98; Zn 0.26 3.12 0.14; O 1.85 -0.13 -2.60; O -0.01 -3.00 1.45; O 1.79 2.66 -0.97", "imaginary_wavenumber_cm⁻¹": 102}, "end": {"metals_about_the_emptied_site": "In2Zn2"}, "end_over_the_start_eV": {"r²SCAN": 0.15, "HSE06": 0.11, "DD-PBE0": 0.11, "HISS": 0.0, "HSE06, relaxed": 0.12}, "barrier_eV": {"r²SCAN": 0.31, "HSE06": 0.3, "DD-PBE0": 0.3, "HISS": 0.24, "HSE06, relaxed": 0.3}, "barrier's_range_across_methods": {"eV": 0.07, "percent_of_their_mean": 24}, "zero-point_change_eV": 0.02, "other_saddles_that_slow_it": [{"over_r²SCAN's_highest_eV": {"r²SCAN": -0.11, "HSE06": -0.06, "DD-PBE0": -0.07, "HISS": 0.05}, "imaginary_wavenumber_cm⁻¹": 127, "zero-point_change_eV": -0.03, "prefactor_THz": {"100 °C": 42.0, "250 °C": 40.0, "400 °C": 39.0}}, {"over_r²SCAN's_highest_eV": {"r²SCAN": -0.12, "HSE06": -0.04, "DD-PBE0": -0.04, "HISS": 0.1}, "imaginary_wavenumber_cm⁻¹": 102, "zero-point_change_eV": -0.03, "prefactor_THz": {"100 °C": 10.0, "250 °C": 9.5, "400 °C": 9.3}}, {"over_r²SCAN's_highest_eV": {"r²SCAN": -0.15, "HSE06": -0.06, "DD-PBE0": -0.06, "HISS": 0.12}, "imaginary_wavenumber_cm⁻¹": 66, "zero-point_change_eV": -0.05, "prefactor_THz": {"100 °C": 38.0, "250 °C": 33.0, "400 °C": 31.0}}, {"over_r²SCAN's_highest_eV": {"r²SCAN": -0.16, "HSE06": -0.07, "DD-PBE0": -0.07, "HISS": 0.11}, "imaginary_wavenumber_cm⁻¹": 78, "zero-point_change_eV": -0.05, "prefactor_THz": {"100 °C": 21.0, "250 °C": 19.0, "400 °C": 17.0}}], "rates": {"100 °C": {"prefactor_THz": 4.8, "log10_of_the_rate_per_second": {"r²SCAN": 8.4, "HSE06": 8.6, "DD-PBE0": 8.6, "HISS": 8.0, "HSE06, relaxed": 8.6}, "range_in_decades": 0.6}, "250 °C": {"prefactor_THz": 5.8, "log10_of_the_rate_per_second": {"r²SCAN": 9.7, "HSE06": 9.8, "DD-PBE0": 9.7, "HISS": 9.3, "HSE06, relaxed": 9.8}, "range_in_decades": 0.5}, "400 °C": {"prefactor_THz": 6.2, "log10_of_the_rate_per_second": {"r²SCAN": 10.4, "HSE06": 10.4, "DD-PBE0": 10.4, "HISS": 10.0, "HSE06, relaxed": 10.4}, "range_in_decades": 0.4}}, "notes": ["Its rates count the other saddles given too, while the barrier and the prefactor beside them are those of r²SCAN's highest alone. A height over it is from single points at both saddles, as the search left them, with spin tested only at a narrow gap. Relaxed HSE06 takes HSE06's."]}, {"hop": "the vacancy moves", "saddles_on_the_way": 1, "film's_change": {"furthest_move": "O by 2.05 Å", "move_over_0.5_Å": "1 O and 1 Zn", "bonds_broken": "1 In–O", "bonds_made": "2 Zn–O"}, "saddle": {"its_unstable_mode_moves_most": "O", "moving_O's_metals": "In at 2.02 Å (4 O), In at 2.05 Å (5 O)", "atoms_within_3.5_Å_of_the_moving_O_xyz": "O 0.00 0.00 0.00; In 1.14 1.30 -1.05; In -0.91 0.07 1.84; Zn 0.26 -2.59 -0.06; O -1.08 -2.11 1.34; O 0.11 -2.13 -1.95; Zn -1.66 -1.49 -2.06; O -1.35 2.23 1.62; O 0.74 0.67 -2.98; Zn -2.76 1.50 -0.82", "imaginary_wavenumber_cm⁻¹": 117}, "end": {"metals_about_the_emptied_site": "In3"}, "end_over_the_start_eV": {"r²SCAN": -0.3, "HSE06": -0.42, "DD-PBE0": -0.42, "HISS": -0.57, "HSE06, relaxed": -0.42}, "barrier_eV": {"r²SCAN": 0.45, "HSE06": 0.32, "DD-PBE0": 0.32, "HISS": 0.19, "HSE06, relaxed": 0.31}, "barrier's_range_across_methods": {"eV": 0.25, "percent_of_their_mean": 81}, "zero-point_change_eV": 0.04, "rates": {"100 °C": {"prefactor_THz": 1.6, "log10_of_the_rate_per_second": {"r²SCAN": 6.2, "HSE06": 7.9, "DD-PBE0": 7.9, "HISS": 9.6, "HSE06, relaxed": 8.0}, "range_in_decades": 3.4}, "250 °C": {"prefactor_THz": 2.1, "log10_of_the_rate_per_second": {"r²SCAN": 8.0, "HSE06": 9.3, "DD-PBE0": 9.3, "HISS": 10.5, "HSE06, relaxed": 9.3}, "range_in_decades": 2.5}, "400 °C": {"prefactor_THz": 2.3, "log10_of_the_rate_per_second": {"r²SCAN": 9.0, "HSE06": 10.0, "DD-PBE0": 10.0, "HISS": 10.9, "HSE06, relaxed": 10.0}, "range_in_decades": 1.9}}}, {"hop": "the vacancy moves", "saddles_on_the_way": 3, "film's_change": {"furthest_move": "O by 2.98 Å", "move_over_0.5_Å": "2 O and 1 Zn", "bonds_broken": "4 Zn–O", "bonds_made": "2 In–O and 2 Zn–O"}, "saddle": {"its_unstable_mode_moves_most": "O", "moving_O's_metals": "Zn at 1.82 Å (4 O), Zn at 2.04 Å (5 O), In at 2.10 Å (5 O)", "atoms_within_3.5_Å_of_the_moving_O_xyz": "O 0.00 0.00 0.00; Zn -1.78 -0.25 -0.32; Zn 0.36 1.72 1.03; In 2.05 -0.35 -0.30; O -0.38 0.57 2.55; O 1.95 1.86 -0.30; In 0.24 -1.53 2.48; O 1.99 -1.75 1.27; O -2.21 1.78 -1.02; O 1.77 -1.06 -2.23; O -2.87 -0.71 1.33; Zn -1.05 1.97 -2.50; Zn -2.29 0.84 2.44; Zn 0.20 -0.71 -3.38", "imaginary_wavenumber_cm⁻¹": 80}, "end": {"metals_about_the_emptied_site": "Zn4"}, "end_over_the_start_eV": {"r²SCAN": -0.6, "HSE06": -0.57, "DD-PBE0": -0.58, "HISS": -0.62, "HSE06, relaxed": -0.57}, "barrier_eV": {"r²SCAN": 0.45, "HSE06": 0.49, "DD-PBE0": 0.48, "HISS": 0.47, "HSE06, relaxed": 0.49}, "barrier's_range_across_methods": {"eV": 0.04, "percent_of_their_mean": 8}, "zero-point_change_eV": -0.01, "rates": {"100 °C": {"prefactor_THz": 3.7, "log10_of_the_rate_per_second": {"r²SCAN": 6.5, "HSE06": 6.0, "DD-PBE0": 6.0, "HISS": 6.2, "HSE06, relaxed": 6.0}, "range_in_decades": 0.5}, "250 °C": {"prefactor_THz": 3.9, "log10_of_the_rate_per_second": {"r²SCAN": 8.3, "HSE06": 7.9, "DD-PBE0": 7.9, "HISS": 8.0, "HSE06, relaxed": 7.9}, "range_in_decades": 0.4}, "400 °C": {"prefactor_THz": 4.0, "log10_of_the_rate_per_second": {"r²SCAN": 9.2, "HSE06": 9.0, "DD-PBE0": 9.0, "HISS": 9.1, "HSE06, relaxed": 9.0}, "range_in_decades": 0.3}}}]}, {"charge": "0", "start": {"vacant_O_site_in_the_perfect_film": {"its_metals_(and_how_many_O_each_has)": "Zn at 1.99 Å (4 O), Zn at 2.00 Å (4 O), In at 2.11 Å (6 O), In at 2.29 Å (6 O)", "Bader_charge_e": -1.29, "electron's_potential_energy_over_the_mean_at_O_eV": -0.13}, "trapped_electrons": {"of_the_highest_filled_level": "In with 4 O has 20% (and gains 0.80 e), Zn with 3 O has 14% (and gains 0.32 e)", "closest_of_those_metals": "In–Zn at 2.64 Å, against 3.38 in the perfect film"}}, "search": "14 relaxations at neighbouring places, 20 NEBs and 18 saddles", "ionising": "It can give electrons to the conduction band. In r²SCAN the lowest such way found has its top 0.46 eV over the start. That is only an upper bound, and has no rate, since the band lies well over its true edge at this k-point.", "hops": "None with a converged saddle and its electrons trapped all the way was found within about 3.5 eV, which doesn't show that there is none."}], "note_on_the_runs": "A run of rough relaxations has up to four, with the time of all and the steps of the longest.", "run_times": ["rough r²SCAN relaxations of a search, in our DFT code, 8 runs (155 atoms): 64 to 291 s each on 8 vCPUs (AMD EPYC, Intel Xeon).", "rough r²SCAN bands, with their saddles and descents, in our DFT code, 94 runs (155 atoms): 96 to 1,506 s each on 8 vCPUs (AMD EPYC, Intel Xeon).", "rough r²SCAN relaxations of a search, in our DFT code, 3 runs (155 atoms): 411 to 1,428 s each on 4 vCPUs (AMD EPYC, Intel Xeon).", "r²SCAN saddle search and single point, in our DFT code, 4 runs (155 atoms): 172 to 701 s each on 8 vCPUs (AMD EPYC, Intel Xeon).", "single points in HSE06, DD-PBE0, HISS, with the search for lower states, in our DFT code, 6 runs (155 atoms): 37 to 63 s each on one H100.", "HSE06 saddle search and single point, in our DFT code, 3 runs (155 atoms): 26 to 27 s each on one H100.", "r²SCAN relaxation and single point, in our DFT code, 3 runs (155 atoms): 171 to 352 s each on 8 vCPUs (AMD EPYC, Intel Xeon).", "HSE06 relaxation and single point, in our DFT code, 3 runs (155 atoms): 21 to 23 s each on one H100.", "the whole cell's rough r²SCAN force constants, by finite differences, in our DFT code, 8 runs (155 atoms): 153 to 178 s each on one H100.", "single points in r²SCAN, HSE06, DD-PBE0, HISS, with the search for lower states, in our DFT code, 5 runs (155 atoms): 40 to 55 s each on one H100."]}